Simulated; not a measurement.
{"formula": "ScZrIr6", "space_group": "P4/mmm", "property": "Bader charges", "method": {"name": "r²SCAN, with Bader's analysis of the density", "program": "our DFT code", "known_error": "In our tests on over 100 crystals, our DFT code's and VASP's mean charges of an element differed by 0.01 e in the median, and by about 0.3 e at most, in perchlorates, where our DFT code's match a calculation with all the electrons."}, "notes": ["Sites are numbered by element in the order of the structure's list, and are given only where an element's atoms differ by 0.05 e or more.", "A Bader charge is not an oxidation state: in a salt it's usually smaller, and in an alloy it also counts how the atoms share the space.", "Our own script averages the atoms' charges, and gives any maximum of the density on a bond between two like atoms of a non-metal or metalloid to those atoms.", "Electrons between the atoms, as in an electride, count as an atom's unless the density has a maximum there.", "The values leave out spin–orbit coupling."], "structure": {"cell": {"a": 3.941, "c": 7.861}, "sites": [["Sc", "1a", 0, 0, 0], ["Zr", "1b", 0, 0, 0.5], ["Ir", "1c", 0.5, 0.5, 0], ["Ir", "1d", 0.5, 0.5, 0.5], ["Ir", "4i", 0, 0.5, 0.2482]], "relaxed_in": "r²SCAN", "starting_structure": "a guess, made by putting other elements into another crystal's structure, and relaxing or resizing it with learned potentials"}, "values": {"mean_charges_e": {"Sc": 1.64, "Zr": 1.85, "Ir": -0.58}, "charges_of_unlike_sites_e": {"Ir1": -0.55, "Ir2": -0.61, "Ir3": -0.58}, "mean_basin_volumes_Å3": {"Sc": 8.7, "Zr": 10.8, "Ir": 17.1}}, "ground_state": {"method": "r²SCAN", "program": "our DFT code", "energy_above_hull_meV_per_atom": 9, "magnetic_order": "none"}, "run_times": {"this_property": ["Our DFT code, r²SCAN single point with Bader charges (8 atoms, 810 k-points): 28 s on 4 vCPUs (AMD EPYC)."]}}